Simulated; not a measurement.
{"capacitor": "A film of polar (Pca2₁) Hf₀.₅Zr₀.₅O₂ (001), 8 cation planes thick, at the polar bulk's lattice, between W(110) electrodes, polarised upwards, with one added H atom between cation planes 6 and 7", "model": "It's a periodic stack at 0 K, which starts as one domain with abrupt, coherent interfaces, though the search may move their outermost anions. One slab of the electrode joins the film's top to the next image's bottom, which shorts the capacitor. The cell's area is 79.2 Å², each plane has 6 of the film's cations, and the electrodes are strained onto it. The alloy is one ordered arrangement, with the same composition in every layer, so its gap can differ from a random alloy's. Unless a change is named, the film starts stoichiometric, with each face ending in half of a plane of O, one for each outermost cation. Polarisation is counted from the cubic fluorite's, with every O kept between its two planes of cations.", "method": "Plane-wave PAW DFT in VASP 6.6.1 at 520 eV, with 2 irreducible k-points, Gaussian smearing of 0.15 eV and no spin. For each face the learned potential PET-MAD proposed structures, from a basin-hopping search of the registry and the outermost atoms' places, at one orientation of the electrode. Where it found several low ones, they were ranked by three DFT steps each, in a film of 6 cation planes whose middle was held as in the bulk. The whole stack's atoms and its third cell vector were then relaxed in r²SCAN+rVV10, with PET-MAD proposing the steps. Every other method is a single point on that structure. In that relaxed stack PET-MAD tried 24 places for the atom. After three DFT steps its best starts had 0.00 eV and 0.06 eV over the one that was relaxed in r²SCAN+rVV10, as a neutral cell. The defect repeats every 79 Å² (1.3×10¹⁴ cm⁻²), with its nearest image 5.2 Å away. A defect can trade electrons with the electrodes, and a charged one is then a sheet of charge, which can cost more than a dilute one would. The H comes from H₂ at 0 K, with no zero-point energy or correction of the molecule's binding. Where atoms took each other's sites, the defect is given where it ended. The bands' shifts are those of the electrostatic potential at the cations. A barrier is the distance from the Fermi level to the film's band edge, extrapolated to its outermost cations along the straight line of the electrostatic potential at its middle's atoms, whose slope is the field. In a polar (001) fluorite that line is fitted with a tail from each face, which falls to 31% a plane, so its field is the one that the middle would have without the faces' distortions. r²SCAN+rVV10's edges are those of a crystal that repeats the film's middle, on a Γ-centred mesh and without spin–orbit coupling. A layer's offset is null where it lacks a fifth or more of the bulk's anions.", "known_errors": "These energies have no measured values to be checked against. Faces of nearly the same energy can have very different barriers, and the search can miss a lower one. Between HfO₂, Hf₀.₅Zr₀.₅O₂ and ZrO₂ on one electrode, beyond the usual shift between those films, 30% of the barriers differed by over 0.25 eV (14% of their mean), and the worst by 2.5 eV, which can reverse the change on switching. So such a difference may come from the face that was found, and not from the film or electrode.", "numerical_checks": "The relaxation took 6 DFT points, and left a largest force of 0.020 eV/Å. A single point with spin ended with no moment over 0.05 µB.", "the_film's_bulk": {"lattice": "stress-free", "atoms_in_its_cell": 12, "that_cell's_r²SCAN+rVV10_edges_A": [5.245, 5.035, 5.057], "angles_deg": [90.0, 90.0, 90.0], "gaps_eV": {"r²SCAN+rVV10": 4.59, "PBEsol": 4.03, "LDA": 3.97, "RPBE": 4.14, "TASK": 5.33, "HSE06": 5.75}, "the_polar_phase's_r²SCAN+rVV10_polarisation_across_the_film_uC_per_cm2": 54.7, "its_PBEsol_optical_permittivity": 5.22}, "the_electrodes": {"crystal": "bcc W", "face": "W(110)", "r²SCAN+rVV10_bulk_a_b_c_A": [3.153, 3.153, 3.153], "principal_strains_to_fit_the_film_percent": [2.1, 0.3], "atomic_planes": 5, "atoms_in_its_first_plane": {"W": 11}}, "energy_to_make_it_eV": {"r²SCAN+rVV10": 0.9, "PBEsol": 0.72, "LDA": 0.55, "RPBE": 1.16, "the_methods_agree_in_sign": "yes", "PBEsol_on_a_finer_k-mesh": 0.71}, "without_the_defect": {"outcome": "It stays polar, with 107% of the bulk's polarisation across its middle.", "r²SCAN+rVV10_barriers_at_the_bottom_and_top_eV": {"for_electrons": [1.56, 2.04], "for_holes": [3.06, 2.58]}, "r²SCAN+rVV10_upward_field_MV_per_cm": 2.7}, "r²SCAN+rVV10_surroundings": {"the_moved_or_added_atom": {"height_above_the_bottom_cation_plane_A": 12.92, "its_nearest_atoms_A": "O 0.97; O 1.94; O 2.28; O 2.30; Hf 2.48; Hf 2.49; O 2.53; O 2.60", "Bader_charge_e": 0.59}, "electrons_that_the_electrode's_own_atoms_gain_at_the_bottom_and_top_by_Bader": [0.07, 0.13], "cation_planes_from_the_bottom": {"height_A": [0.0, 2.5, 5.04, 7.56, 10.08, 12.62, 15.18, 17.65], "cations'_offset_above_their_layer's_anions_A": [null, 0.27, 0.29, 0.29, 0.29, 0.32, 0.37, null], "that_offset_in_the_bulk_A": [0.29, 0.29, 0.29, 0.29, 0.29, 0.29, 0.29, 0.29], "states_at_the_Fermi_level_per_eV_and_cation": [0.1, 0.006, 0.00032, 2.7e-05, 5.5e-05, 0.00068, 0.0086, 0.22], "cations'_mean_Bader_charge_e": [2.44, 2.67, 2.67, 2.67, 2.67, 2.67, 2.66, 2.24], "that_offset_without_the_defect_A": [null, 0.29, 0.31, 0.31, 0.31, 0.32, 0.32, null], "the_defect's_shift_of_the_bands_against_the_Fermi_level_eV": [-0.05, -0.13, -0.19, -0.26, -0.33, -0.4, -0.26, -0.01]}}, "r²SCAN+rVV10_structure": {"formula": "O96Hf24Zr24W55H1", "cell_A": [[5.245, 0.0, 0.0], [0.005, 15.105, 0.0], [-0.356, 3.558, 31.747]], "only_these_atoms_are_printed": "those within 4.5 Å of the defect", "atoms_x_y_z_A": "O 1.22 9.03 8.83; Hf 5.05 9.99 10.07; Zr 2.46 12.66 10.08; Zr 2.44 7.64 10.11; O 0.66 11.71 10.75; O 3.29 10.93 10.75; O 0.66 6.69 10.77; O 4.04 13.66 11.32; O 1.39 14.08 11.34; O 4.02 8.61 11.39; O 1.35 9.05 11.40; Hf 0.24 12.81 12.57; Hf 0.17 7.60 12.65; Zr 2.78 9.94 12.65; H 0.19 10.35 12.92; O 1.99 11.73 13.16; O 4.70 10.91 13.19; O 1.99 6.75 13.21; O 3.93 13.56 13.85; O 1.29 14.08 13.88; O 3.91 8.61 13.94; O 1.21 9.07 13.96; Zr 2.43 12.67 15.14; Zr 2.44 7.61 15.19; Hf 5.07 9.90 15.33; O 3.27 10.88 15.56; O 0.67 11.69 15.64; O 3.90 8.61 16.51; O 1.28 8.92 16.62"}, "run_times": ["r²SCAN+rVV10 relaxation of the film's bulk crystal in VASP (12 atoms): 974 s on 32 vCPUs (AMD EPYC).", "r²SCAN+rVV10, PBEsol, LDA, RPBE, TASK band edges of the film's bulk crystal in VASP (12 atoms): 110 s on 32 vCPUs (AMD EPYC).", "HSE06 band edges of the film's bulk crystal in VASP (12 atoms): 2,856 s on 32 vCPUs (AMD EPYC).", "r²SCAN+rVV10 Berry phases and PBEsol optical permittivity of the film's bulk crystal in VASP (12 atoms): 1,084 s on 32 vCPUs (AMD EPYC).", "r²SCAN+rVV10 relaxation of an electrode's bulk crystal in VASP (2 atoms): 181 s on 16 vCPUs (AMD EPYC).", "r²SCAN+rVV10 relaxation and single points of a molecule in VASP (2 atoms): 117 s on 16 vCPUs (AMD EPYC).", "search for an interface's structure with the learned potential PET-MAD, 2 runs (127 atoms): 578 to 656 s each on 32 vCPUs (Intel Xeon).", "first relaxation of a capacitor with the learned potential PET-MAD, 8 runs (163 to 199 atoms): 20 to 67 s each on 8 vCPUs (AMD EPYC).", "r²SCAN+rVV10 relaxation of a capacitor in VASP, with steps from PET-MAD, 11 runs (163 to 200 atoms): 1,349 to 3,618 s each on 32 vCPUs (AMD EPYC, Intel Xeon).", "search for a defect's site with the learned potential PET-MAD (199 atoms): 153 s on 32 vCPUs (AMD EPYC).", "r²SCAN+rVV10 single point of a capacitor in VASP, with Bader charges by critic2, 2 runs (199 to 200 atoms): 1,640 to 2,313 s each on 32 vCPUs (AMD EPYC, Intel Xeon).", "PBEsol, LDA, RPBE single points of a capacitor in VASP, 2 runs (199 to 200 atoms): 1,614 to 1,621 s each on 32 vCPUs (AMD EPYC, Intel Xeon).", "PBEsol single point of a capacitor in VASP, 2 runs (199 to 200 atoms): 1,479 to 2,415 s each on 32 vCPUs (AMD EPYC).", "r²SCAN+rVV10 single point of a capacitor with spin in VASP, 2 runs (199 to 200 atoms): 2,469 to 3,268 s each on 32 vCPUs (AMD EPYC, Intel Xeon).", "tighter r²SCAN+rVV10 single point of a capacitor with spin in VASP (199 atoms): 4,264 s on 32 vCPUs (AMD EPYC).", "TASK single point of a capacitor in VASP (199 atoms): 2,053 s on 32 vCPUs (AMD EPYC).", "r²SCAN+rVV10 band edges and Berry phase of a crystal that repeats the film's middle in VASP (12 atoms): 81 s on 32 vCPUs (AMD EPYC)."]}